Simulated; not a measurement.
{"material": "R-3m Ti₅Al₂C₃(0001) on P6₃mc PbI₂(0001) [4H polytype]", "family": "metals on semiconductors and insulators", "design": {"substrate": "PbI2", "film": "Ti5Al2C3", "fit": 1}, "method": "One abrupt interface between two stoichiometric slabs in vacuum, at 0 K, with the film strained to the substrate. Indices are on the axes of each space group's standard setting. Each crystal was relaxed beforehand in r²SCAN+rVV10 in VASP. The learned potential PET-MAD ranked its faces and endings, and with D3 chose the arrangement, and but for magnetic metals and some other magnets set the film's thinning and inner displacements and each slab's far face, which DFT holds as they are. r²SCAN+rVV10 in our DFT code (PAW, 480 eV, dipole correction) relaxed up to 6 Å on each side of the interface, and the same atoms of each slab alone, for up to three pairs of endings. The values are those of the pair with the highest work of separation less the cost of its two cuts, which is the potential's less what the bare slabs gain in DFT. Band edges are those of the unstrained bulk crystals in HSE06, plus any spin–orbit shift from r²SCAN in VASP, lined up by the atoms' potentials in each slab's middle, and followed to the interface along any field there.", "check_against_measurements": {"summary": "The barriers were compared with published measurements on 249 pairs, whatever face was measured and with a pair's two barriers related by its measured gap, and were 0.45 eV off for electrons and 0.53 for holes (root mean square), with the largest misses on wide gaps. Their differences between two substrates under one metal beat predicting none, though for electrons only narrowly without the gaps of over 5 eV, but those between two metals on one substrate didn't: they were 0.44 eV off against 0.38, though 70% of those measured at 0.2 eV or more had the right sign. The works were compared with those of 62 pairs, mostly from liquid drops on ceramics or glass and then raised by 28% (the median by which the solid metals' calculated surface energies exceed their liquids' measured surface tensions), and were 0.76 J/m² too high on average, most of all on nitrides, SiC and diamond, and their differences were worse than predicting none (1.04 against 0.54 J/m²). The dipole is unchecked. Where two metals' barriers were calculated to differ by 0.65 eV or more, the measured difference was typically a third of that, so a ranking of metals is the calculation's, and may not hold in real contacts. The 25 electron barriers that were calculated at 0.6 eV or less, with 1.5 eV or more for holes, were 0.5 eV too low on average. About a fifth of the library was added after this comparison: most of its magnets, ordered alloys and semimetals, every crystal of over 24 atoms, and those with Pr, Nd or a noble gas. Eleven electron barriers with those metals, seven of them Cr's, were then 0.77 eV off, or 0.43 without Cr on BN, which was 2.2 eV too low. Three more were stopped unfinished.", "properties": {"electron barrier": {"bar": "missed, with an error in a change of substrate of 0.63 eV, against a bar of 0.40 and 1.31 for predicting no change", "least_change_taken_as_resolved": "0.65 eV"}, "hole barrier": {"bar": "missed, with an error in a change of substrate of 0.80 eV, against a bar of 0.40 and 1.71 for predicting no change", "least_change_taken_as_resolved": "0.8 eV"}}, "failed": {"a barrier's change between two metals on one substrate": "an error of 0.44 eV, against a bar of 0.40 and 0.38 for predicting no change", "work of separation": "an error in a change of 1.04 J/m², against a bar of 0.45 and 0.54 for predicting no change"}}, "warnings": ["Nothing tests how far the two crystals would react in time, or whether this interface could be grown. Other faces, endings or oxygen contents can give very different values."], "caution": "Some of these results are doubtful; see the notes after them.", "substrate": {"formula": "PbI2", "space_group": "P6_3mc", "lattice_lengths_A": [4.57, 4.57, 14.122], "face": "(0001)", "cells_in_the_ending": 1, "outer_planes_before_relaxing": "I, Pb at 1.9 Å", "on_the_relaxed_bare_face": "each element's outermost atom lies at a depth of 0.0 Å for I and 1.9 Å for Pb", "r2scan_rvv10_gap_without_spin_orbit_coupling_eV": 2.59, "spin_orbit_coupling_included": true, "bare_ionisation_energy_eV": 6.46}, "film": {"formula": "Ti5Al2C3", "space_group": "R-3m", "lattice_lengths_A": [3.061, 3.061, 48.44], "face": "(0001)", "cells_in_the_ending": 1, "outer_planes_before_relaxing": "Ti, C at 1.1 Å, Ti at 2.4 Å", "on_the_relaxed_bare_face": "each element's outermost atom lies at a depth of 0.0 Å for Ti, 1.0 Å for C and 7.0 Å for Al", "note": "The lattice lengths are the unstrained crystal's, and the bare levels the strained film's.", "bare_work_function_eV": 4.84}, "fit": "9 cells of Ti₅Al₂C₃(0001) on 4 of PbI₂(0001), with [2-1-10] along [11-20], in 72.3 Å² and 138 atoms; the film is strained by −0.5% and −0.5% in the plane and +0.4% along its normal", "values": {"hole_barrier_eV": 1.16, "work_of_separation_J_per_m2": 1.28, "shortest_distance_across_A": 2.68, "interface_dipole_eV": -0.47}, "standard_errors": {}, "definitions": {"hole_barrier_eV": "The Fermi level less the substrate's valence edge.", "work_of_separation_J_per_m2": "The energy to part the interface into two relaxed slabs, with the film still strained.", "shortest_distance_across_A": "The shortest distance between an atom of the substrate and one of the film.", "interface_dipole_eV": "How far joining raises the film's levels against the substrate's, from where a common vacuum level puts them."}, "search": ["the learned potential PET-MAD, with D3's dispersion, relaxed 48 placings of 3 pairs of endings, and has a work of separation of 1.46 J/m² for this one", "PbI₂ ends, before relaxing and in one cell of its face, in I, Pb at 1.9 Å", "Ti₅Al₂C₃ ends, before relaxing and in one cell of its face, in Ti, C at 1.1 Å, Ti at 2.4 Å", "this PbI₂ is the 4H polytype, with four planes of anions to a repeat"], "bonding": "shortest distance across 2.68 Å (Ti–I, the film's atom first); contacts within 1.17 times their covalent radii and 0.7 Å of both atoms' shortest: Ti–I 16.6 per nm² at 2.68–3.03 Å", "structure": {"cell_A": [[9.139, 0.0, 0.0], [-4.57, 7.915, 0.0], [0.0, 0.0, 56.0]], "symbols": "I Pb I I Pb I I Pb I I Pb I I Pb I I Pb I I Pb I I Pb I I Pb I I Pb I I Pb I I Pb I I Pb I I Pb I I Pb I I Pb I Al Ti C Ti Al Ti C Ti C Ti Al Ti C Ti Al Ti C Ti C Ti Al Ti C Ti Al Ti C Ti C Ti Al Ti C Ti Al Ti C Ti C Ti Al Ti C Ti Al Ti C Ti C Ti Al Ti C Ti Al Ti C Ti C Ti Al Ti C Ti Al Ti C Ti C Ti Al Ti C Ti Al Ti C Ti C Ti Al Ti C Ti Al Ti C Ti C Ti", "substrate_atoms": 48, "positions_from_the_learned_potential_A": [[-0.0, 2.63, 6.71], [2.28, 1.31, 8.6], [4.57, 7.91, 10.47], [2.28, 1.32, 13.8], [-0.0, 2.64, 15.69], [0.0, 0.0, 17.57], [-0.0, 2.64, 20.86], [2.28, 1.32, 22.75], [0.0, 0.0, 24.63], [2.21, 1.33, 27.93], [0.01, 3.43, 30.22], [4.62, 7.36, 33.19], [-2.29, 6.59, 6.71], [-0.0, 5.27, 8.6], [6.85, 3.95, 10.47], [-0.0, 5.28, 13.8], [-2.28, 6.6, 15.69], [-2.28, 3.96, 17.57], [-2.28, 6.6, 20.86], [-0.0, 5.28, 22.75], [-2.28, 3.96, 24.63], [0.03, 5.35, 27.79], [-1.7, 6.1, 30.24], [6.49, 3.15, 33.2], [4.57, 2.63, 6.71], [6.85, 1.31, 8.6], [-0.0, 7.91, 10.47], [6.85, 1.32, 13.8], [4.57, 2.64, 15.69], [4.57, -0.0, 17.57], [4.57, 2.64, 20.86], [6.85, 1.32, 22.75], [4.57, -0.0, 24.63], [6.87, 1.28, 27.97], [4.52, 1.59, 29.69], [0.06, 7.84, 33.22], [2.28, 6.59, 6.71], [4.57, 5.27, 8.6], [2.28, 3.95, 10.47], [4.57, 5.28, 13.8], [2.28, 6.6, 15.69], [2.28, 3.96, 17.57], [2.28, 6.6, 20.86], [4.57, 5.28, 22.75], [2.28, 3.96, 24.63], [4.64, 4.84, 29.31], [1.81, 6.05, 30.21], [2.76, 3.15, 33.19], [1.58, 2.08, 49.29], [0.06, 2.96, 47.05], [1.58, 3.84, 45.89], [1.58, 2.08, 44.74], [0.06, 2.96, 42.49], [1.58, 2.08, 40.2], [1.58, 3.83, 39.13], [0.05, 2.95, 37.85], [1.58, 2.07, 36.51], [1.55, 3.85, 35.54], [3.11, 4.72, 49.29], [1.58, 5.59, 47.05], [3.1, 6.47, 45.89], [3.1, 4.71, 44.74], [1.58, 5.59, 42.49], [3.1, 4.71, 40.2], [3.1, 6.47, 39.14], [1.59, 5.6, 37.85], [3.11, 4.72, 36.51], [3.13, 6.5, 35.52], [4.63, 7.36, 49.29], [7.67, 0.32, 47.05], [0.06, 1.2, 45.89], [4.63, 7.35, 44.74], [7.67, 0.32, 42.49], [4.63, 7.35, 40.2], [0.06, 1.2, 39.14], [7.66, 0.33, 37.83], [4.63, 7.35, 36.6], [0.05, 1.16, 35.52], [4.63, 2.08, 49.29], [3.1, 2.96, 47.05], [4.63, 3.84, 45.89], [4.63, 2.08, 44.74], [3.1, 2.96, 42.49], [4.63, 2.08, 40.2], [4.63, 3.83, 39.13], [3.11, 2.95, 37.81], [4.63, 2.08, 36.48], [4.63, 3.82, 35.43], [6.15, 4.72, 49.29], [4.63, 5.59, 47.05], [-2.99, 6.47, 45.89], [6.15, 4.71, 44.74], [4.62, 5.59, 42.49], [6.15, 4.71, 40.2], [-2.99, 6.47, 39.14], [4.62, 5.58, 37.83], [6.14, 4.72, 36.51], [-3.02, 6.49, 35.52], [-1.46, 7.36, 49.29], [1.58, 0.32, 47.05], [3.1, 1.2, 45.89], [-1.47, 7.35, 44.74], [1.58, 0.32, 42.49], [-1.47, 7.35, 40.2], [3.11, 1.2, 39.13], [1.59, 0.33, 37.83], [-1.47, 7.35, 36.52], [3.11, 1.2, 35.44], [7.68, 2.08, 49.29], [6.15, 2.96, 47.05], [-1.47, 3.84, 45.89], [7.67, 2.08, 44.74], [6.15, 2.96, 42.49], [7.67, 2.08, 40.2], [-1.47, 3.83, 39.13], [6.14, 2.95, 37.82], [7.67, 2.07, 36.52], [-1.44, 3.85, 35.54], [0.06, 4.72, 49.29], [-1.47, 5.59, 47.05], [0.06, 6.47, 45.89], [0.06, 4.71, 44.74], [-1.47, 5.59, 42.49], [0.06, 4.71, 40.2], [0.06, 6.48, 39.13], [-1.48, 5.6, 37.85], [0.06, 4.71, 36.61], [0.05, 6.44, 35.55], [1.58, 7.36, 49.29], [4.63, 0.32, 47.05], [6.15, 1.2, 45.89], [1.58, 7.35, 44.74], [4.62, 0.32, 42.49], [1.58, 7.35, 40.2], [6.14, 1.2, 39.13], [4.62, 0.33, 37.82], [1.58, 7.35, 36.52], [6.14, 1.2, 35.44]], "relaxed_positions_A": [[-0.0, 2.63, 6.71], [2.28, 1.31, 8.6], [4.57, 7.91, 10.47], [2.28, 1.32, 13.8], [0.0, 2.64, 15.69], [0.0, 0.0, 17.57], [0.0, 2.64, 20.86], [2.28, 1.32, 22.75], [0.0, 0.0, 24.63], [2.31, 1.48, 27.92], [0.03, 3.45, 30.42], [4.61, 7.35, 33.12], [-2.29, 6.59, 6.71], [-0.0, 5.27, 8.6], [6.85, 3.95, 10.47], [0.0, 5.28, 13.8], [-2.28, 6.6, 15.69], [-2.28, 3.96, 17.57], [-2.28, 6.6, 20.86], [0.0, 5.28, 22.75], [-2.28, 3.96, 24.63], [0.01, 5.59, 28.04], [-1.83, 5.99, 30.53], [6.52, 3.09, 33.18], [4.57, 2.63, 6.71], [6.85, 1.31, 8.6], [-0.0, 7.91, 10.47], [6.85, 1.32, 13.8], [4.57, 2.64, 15.69], [4.57, 0.0, 17.57], [4.57, 2.64, 20.86], [6.85, 1.32, 22.75], [4.57, 0.0, 24.63], [6.94, 1.49, 27.88], [4.65, 1.42, 29.63], [0.02, 7.76, 33.18], [2.28, 6.59, 6.71], [4.57, 5.27, 8.6], [2.28, 3.95, 10.47], [4.57, 5.28, 13.8], [2.28, 6.6, 15.69], [2.28, 3.96, 17.57], [2.28, 6.6, 20.86], [4.57, 5.28, 22.75], [2.28, 3.96, 24.63], [4.59, 4.66, 29.71], [1.84, 5.99, 30.54], [2.73, 3.11, 33.18], [1.58, 2.06, 49.25], [0.05, 2.94, 47.02], [1.57, 3.81, 45.85], [1.57, 2.06, 44.71], [0.05, 2.93, 42.45], [1.57, 2.06, 40.16], [1.58, 3.81, 39.09], [0.05, 2.93, 37.81], [1.57, 2.05, 36.48], [1.54, 3.83, 35.48], [3.1, 4.7, 49.25], [1.57, 5.57, 47.02], [3.1, 6.45, 45.85], [3.1, 4.69, 44.71], [1.57, 5.57, 42.45], [3.1, 4.69, 40.16], [3.1, 6.45, 39.08], [1.58, 5.57, 37.81], [3.1, 4.7, 36.47], [3.11, 6.46, 35.44], [4.62, 7.34, 49.25], [7.67, 0.3, 47.02], [0.05, 1.18, 45.85], [4.62, 7.33, 44.71], [7.67, 0.3, 42.45], [4.62, 7.33, 40.16], [0.05, 1.17, 39.08], [7.66, 0.3, 37.8], [4.62, 7.33, 36.5], [0.05, 1.16, 35.43], [4.62, 2.06, 49.25], [3.1, 2.94, 47.02], [4.62, 3.81, 45.85], [4.62, 2.06, 44.71], [3.1, 2.93, 42.45], [4.62, 2.06, 40.16], [4.62, 3.81, 39.07], [3.1, 2.93, 37.79], [4.62, 2.05, 36.44], [4.62, 3.8, 35.4], [6.15, 4.7, 49.25], [4.62, 5.57, 47.02], [-3.0, 6.45, 45.85], [6.14, 4.69, 44.71], [4.62, 5.57, 42.45], [6.14, 4.69, 40.16], [-3.0, 6.45, 39.08], [4.62, 5.56, 37.79], [6.14, 4.7, 36.47], [-3.01, 6.46, 35.44], [-1.47, 7.34, 49.25], [1.57, 0.3, 47.02], [3.1, 1.18, 45.85], [-1.47, 7.33, 44.71], [1.57, 0.3, 42.45], [-1.47, 7.33, 40.16], [3.1, 1.18, 39.08], [1.58, 0.3, 37.8], [-1.48, 7.33, 36.48], [3.1, 1.18, 35.41], [7.67, 2.06, 49.25], [6.14, 2.94, 47.02], [-1.47, 3.81, 45.85], [7.67, 2.06, 44.71], [6.14, 2.93, 42.45], [7.67, 2.06, 40.16], [-1.48, 3.81, 39.09], [6.14, 2.93, 37.79], [7.67, 2.05, 36.48], [-1.44, 3.83, 35.48], [0.05, 4.7, 49.25], [-1.47, 5.57, 47.02], [0.05, 6.45, 45.85], [0.05, 4.69, 44.71], [-1.47, 5.57, 42.45], [0.05, 4.69, 40.16], [0.05, 6.46, 39.09], [-1.48, 5.57, 37.81], [0.05, 4.69, 36.56], [0.05, 6.41, 35.49], [1.58, 7.34, 49.25], [4.62, 0.3, 47.02], [6.14, 1.18, 45.85], [1.57, 7.33, 44.71], [4.62, 0.3, 42.45], [1.57, 7.33, 40.16], [6.14, 1.18, 39.08], [4.62, 0.3, 37.79], [1.58, 7.33, 36.48], [6.14, 1.18, 35.42]], "largest_force_eV_per_A": 0.058}, "notes_on_the_results": {"known_limit": "Against measurements of liquid metals on crystals with a gap, this method's works of separation did worse than predicting no change. They are those of ideal, clean faces, and can be many times the measured ones, above all on diamond, SiC and nitrides. ", "warnings": ["The joined cell has rearranged, moving an atom of I in PbI₂ by 1.9 Å, and another search could end elsewhere."]}, "run_times": ["structure search with the learned potential PET-MAD and D3 (138 atoms): 255 s on 16 vCPUs (Intel Xeon).", "r²SCAN+rVV10 potentials and edges of a bulk crystal in our DFT code (6 atoms): 5 s on 16 vCPUs (AMD EPYC).", "HSE06 band edges of a bulk crystal in our DFT code (6 atoms): 16 s on 16 vCPUs (AMD EPYC).", "r²SCAN+rVV10 relaxation of a slab in our DFT code, 7 runs (48 to 138 atoms): 26 to 414 s each on 16 vCPUs (AMD EPYC).", "r²SCAN+rVV10 single point of a slab in our DFT code, 7 runs (48 to 138 atoms): 40 to 681 s each on 16 vCPUs (AMD EPYC)."]}